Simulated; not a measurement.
{"series": "Substitutional Ru at the 1/2⟨110⟩ edge dislocation in fcc elements", "what_changes": "the host", "about": "These values are gathered from the members' own records, and the series may have further members that aren't given here. A pair of members is compared in the methods that have both. The methods disagree on it if two put it in opposite orders, each by more than any stated margin, and it's otherwise too close to tell if one is within that margin. Signs are counted likewise. A percentage is null where the mean size is within the margin. Agreement between methods doesn't show that they're right.", "quantities": [{"quantity": "the binding energy at the best place found, in eV (positive for attraction)", "methods_and_checks": ["Plane-wave PAW DFT, on periodic arrays of dislocations 1 to 4 nm apart. PBEsol relaxed the structures, or RPBE those of Fe, Co and Ni, and the other methods are single points. This kind of calculation narrowly missed its check against measurements. r²SCAN gave 9 of 13 bindings within a factor of 1.5 (median error 18%), while H in Al, N in Fe, O in Ta and Ag in Al were 36 to 70% too weak. Differences between like cases had 13 of 16 signs right, but a median error of 53%, where 50% was allowed. That covers only the hosts Al, Fe, Ni, Cu, Ag, Ta and W."], "members": [{"member": "Al", "note": "Its record lists doubts.", "PBEsol": 0.21, "r²SCAN": 0.18}, {"member": "Ni"}, {"member": "Cu", "PBEsol": 0.06, "r²SCAN": 0.07, "RPBE": -0.01}, {"member": "Rh", "note": "Its record lists doubts.", "PBEsol": 0.02, "r²SCAN": 0.02, "RPBE": 0.02}, {"member": "Pd", "note": "Its record lists doubts.", "PBEsol": 0.02, "RPBE": 0.02}, {"member": "Ag", "note": "Its record lists doubts.", "PBEsol": 0.04, "r²SCAN": -0.03, "RPBE": 0.0}, {"member": "Ir", "PBEsol": 0.08, "r²SCAN": 0.08, "RPBE": 0.07}, {"member": "Pt", "note": "Its record lists doubts.", "PBEsol": -0.07, "r²SCAN": -0.1, "RPBE": -0.05}, {"member": "Au", "note": "Its record lists doubts.", "PBEsol": -0.05, "r²SCAN": -0.11, "RPBE": -0.06}]}]}